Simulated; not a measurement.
{"what": "One Ar atom of 25 eV hits Si(111), with one H on each top Si atom, after 7.8 exchanges per nm² of H for F, along the normal, as an ion from a plasma would", "aimed_at": "a point 0.1 Å from the highest Si atom", "series": "Other records change one of the energy, the projectile, the angle, the aim and the surface.", "method": "Born–Oppenheimer dynamics on r²SCAN forces from plane-wave PAW DFT in VASP, at a cutoff of 400 eV, with the PAW files Si_GW, H_GW, F_GW_new and Ar_GW, one k-point off Γ, Gaussian smearing of 0.08 eV and no dipole correction. Our script moved the atoms by velocity Verlet, with a varying time step. The slab was relaxed in r²SCAN, to forces of 0.04 eV/Å, and starts at rest, with no thermal or zero-point motion. The Ar arrives as a neutral atom with 25 eV far from the surface, and stands for an ion that has been neutralised on its way in. The atoms at the slab's back are on weak springs, with friction and a mass of at least 16 daltons, so that they take up the shock as a deep solid would. Atoms over 4.3 Å to the side of the first contact have a weaker friction, which takes up what would have spread sideways, unless the projectile has touched them or they're off their sites. Spin-polarised states are tried as atoms come loose. They're also tried every 70 steps while a bond is broken. If a trial's state is lower, and the atom or group that gains the moment is loose, that gets the difference back as motion, having been pulled back by too high a state. Otherwise the difference is lost. Whatever comes clear of the slab is taken out of the cell, and its energy is corrected for the rest of its way by calculating it and the slab apart. The run ends 60 fs after the last atom had 1 eV or was on its way out, or at a limit of time or steps. It goes on for up to 510 fs after the hardest collision while a halogen, or a projectile heavier than He, is driven in and most of the energy is potential, since it may then rebound. If a bond has changed, an atom other than H is over 2 Å from its place, or the slab has gained or lost an atom, it's then relaxed with its back held, which is a sudden quench.", "surface": "The slab was cut from the bulk crystal, with 3 bilayers and an H-capped back. The lowest bilayer and its H are held. The modified layer is the lowest of 17,082 structures that a search on learned potentials tried, of which r²SCAN+rVV10 in our DFT code relaxed and ranked the best. It needn't be the form that a plasma leaves. For this impact it was thickened by 3.1 Å of its crystal. The cell is Si₇₂F₉H₉, over 115 Å², and 13.3 Å thick. Here only 27 atoms count as its back, and the rest are free. Before the impact, as judged by distance, 9 of the cell's 9 F atoms are already bonded to the host (as 9 SiF).", "known_errors": "This is one trajectory, and no yield or mean. The first collision changes smoothly with the aim and the energy, but what leaves and what damage stays can change wholly with a shift of a few tenths of an Å, as a real surface's vibrations would bring. The surface is undamaged, where one under a plasma is soon disordered. The electrons stay in their ground state, so an ion's neutralisation energy and any heating of the electrons are left out. The usual cells' sizes and frictions were tested with the learned potential NEP89 and a ZBL repulsion, on 780 impacts of Ar at 25 to 75 eV on 13 surfaces, against cells of about 800 to 1,500 atoms, which for the amorphous ones were wider but no deeper. The projectile's fate was the same in 97%, and the energy that it kept differed by a mean 0.4% of the impact's. Where either cell lost an atom off its top, both lost as many in about 70%. The counts of broken bonds differed by 28% of their mean. This sort of impact hasn't been checked against measurements.", "depths": "Depths count down from the host's top, which is the highest atom of its own elements in the slab at rest, outside any loose molecule, and are negative above that. Bonds are judged by distance.", "first_atoms_near_the_line_of_flight_in_r²SCAN": [{"atom": "F", "depth_Å": -1.61, "off_the_line_by_Å": 0.1, "bonded_to": "1 Si", "its_shortest_bond_Å": 1.61, "Bader_charge_e": -0.84}, {"atom": "Si", "depth_Å": 0.0, "off_the_line_by_Å": 0.1, "bonded_to": "3 Si and 1 F", "its_shortest_bond_Å": 1.61, "Bader_charge_e": 0.84}, {"atom": "Si", "depth_Å": 7.03, "off_the_line_by_Å": 0.1, "bonded_to": "4 Si", "its_shortest_bond_Å": 2.35}, {"atom": "Si", "depth_Å": 9.38, "off_the_line_by_Å": 0.1, "bonded_to": "4 Si", "its_shortest_bond_Å": 2.35}], "outcome_in_r²SCAN": "The Ar is reflected, and keeps 0.44 eV (1.8% of its energy). Nothing else leaves within 535 fs. Once relaxed, atoms of the slab that have moved by over 1 Å: 2 Si and 1 F (the deepest began 3.9 Å beneath the host's top). The furthest move is 5.67 Å. Bonds between its remaining atoms that are broken: 4 Si–Si and 1 Si–F. New ones: 7 Si–Si and 1 Si–F (1.63 to 2.49 Å).", "the_trajectory_in_r²SCAN": {"fs": 535, "steps": 217, "the_projectile's_greatest_depth_Å": -2.51, "its_closest_approaches_Å": {"F": 1.51, "Si": 2.82}, "falls_to_a_lower_electronic_state": ["0.14 eV at 102 fs"], "what_came_clear": [{"what": "Ar", "through": "the top", "clear_after_fs": 304, "kinetic_energy_far_away_eV": 0.44, "degrees_from_the_normal": 36, "turned_by_degrees": 144, "cost_of_the_rest_of_its_way_when_taken_out_eV": 0.01}], "greatest_kinetic_energy_of_one_of_the_slab's_atoms_eV": {"Si": {"in_the_trajectory": 16.52, "from_a_head-on_collision_of_two_free_atoms": 24.24}, "F": {"in_the_trajectory": 5.6, "from_a_head-on_collision_of_two_free_atoms": 21.84}}, "where_the_energy_is_at_the_end_eV": {"the_motion_of_all_that_left": 0.44, "the_motion_of_all_that_stayed": 2.06, "potential_energy": 9.71, "taken_up_by_friction": 12.66, "lost_in_changes_of_electronic_state": 0.14, "lost_by_the_total's_error": 0.0}, "some_steps": {"columns": ["fs", "the projectile's depth, Å", "its kinetic energy, eV", "its nearest atom, Å", "the slab's kinetic energy, eV", "the potential energy, eV"], "rows": [[1.2, -4.83, 25.0, "F 3.22", 0.0, -0.01], [7.1, -4.18, 24.85, "F 2.57", 0.0, 0.14], [13.0, -3.54, 22.89, "F 1.95", 0.07, 2.0], [20.5, -2.86, 9.44, "F 1.51", 4.29, 11.25], [21.9, -2.78, 6.63, "F 1.52", 6.09, 12.26], [51.2, -2.59, 0.5, "F 3.24", 17.44, 7.06], [91.9, -2.84, 0.48, "F 3.12", 9.31, 14.93], [132.7, -3.09, 0.42, "F 2.83", 3.09, 15.16], [174.7, -3.43, 0.38, "F 2.78", 4.11, 12.2], [216.7, -3.87, 0.42, "F 3.00", 3.38, 12.13], [258.7, -4.36, 0.45, "F 3.24", 3.59, 11.36], [300.7, -4.86, 0.45, "F 3.63", 3.26, 11.04], [342.7, null, null, null, 2.87, 10.89], [510.7, null, null, null, 2.13, 9.86]]}}, "the_hardest_collision": {"about": "The step with the greatest force on the projectile, before anything had left. Its potential energy counts from the slab at rest and the projectile far away, and is a single point in each method on r²SCAN's structures. ", "fs": 21.9, "depth_Å": -2.78, "nearest_atom": "F", "distance_Å": 1.52, "r²SCAN_force_eV_per_Å": 32.9, "the_projectile's_kinetic_energy_eV": 6.63, "potential_energy_eV": {"r²SCAN": 12.26, "r²SCAN+rVV10": 12.16, "PBEsol": 11.82, "RPBE": 12.64}, "the_methods'_spread": "0.82 eV, which is 3% of the impact's energy"}, "afterwards": {"about": "The slab was relaxed in r²SCAN to forces of 0.06 eV/Å, which can leave a few tenths of an eV of strain. The lasting energy is that of this slab, and of each atom or group that was taken out, relaxed and at rest, over the untouched slab's and the free projectile's. The other methods' are single points on r²SCAN's structures. One k-point couples the damage to its periodic images, so each method's value includes +0.23 eV, by which a shifted 2×2 mesh changes r²SCAN's on the same structures.", "lasting_energy_eV (negative is downhill)": {"r²SCAN": 7.97, "r²SCAN+rVV10": 7.88, "PBEsol": 6.7, "RPBE": 7.27}, "methods_on_its_sign": "they agree", "starting_places_with_no_like_atom_within_1_Å": "2 Si and 1 F", "the_furthest_moves_of_over_1_Å": ["F from -0.09 -0.03 1.61 to -2.82 -1.74 -3.07", "Si from -0.09 -0.03 0.00 to 0.94 0.55 -4.95", "Si from -2.02 -1.14 -3.89 to -1.09 -0.62 -4.26"]}, "starting_structure": {"about": "36 atoms at and beneath the first contact, relaxed in r²SCAN. All places are in Cartesian Å, with x and y from the aim, and z from the host's top. The line of flight crosses x = y = 0 at z = 0.00.", "cell": [[-5.766, 9.986, 0.0], [-5.766, -9.986, 0.0], [0.0, 0.0, 27.3]], "r²SCAN_gap_on_these_k-points_eV": 1.63, "atoms": ["F -0.09 -0.03 1.61", "F 3.75 -0.03 1.61", "F 1.83 3.30 1.61", "F 1.83 -3.36 1.61", "F -2.02 3.30 1.61", "F -2.02 -3.36 1.61", "F -3.94 -0.03 1.61", "Si 3.75 -0.03 0.00", "Si -2.02 3.29 0.00", "Si -0.09 -0.03 0.00", "Si 1.83 3.30 0.00", "Si 1.83 -3.36 0.00", "Si -2.02 -3.36 0.00", "Si -3.94 -0.03 0.00", "Si 1.83 1.08 -0.75", "Si -0.09 -2.25 -0.75", "Si -2.02 1.08 -0.75", "Si 3.75 -2.25 -0.75", "Si -0.09 4.41 -0.75", "Si -3.94 -2.25 -0.75", "Si 5.67 1.08 -0.75", "Si 3.75 4.41 -0.75", "Si 1.83 -5.58 -0.75", "Si 1.83 1.08 -3.11", "Si -0.09 -2.25 -3.11", "Si -2.02 1.08 -3.11", "Si 3.75 -2.25 -3.11", "Si -0.09 4.40 -3.11", "Si -3.94 -2.25 -3.11", "Si 5.67 1.08 -3.11", "Si 1.83 -1.14 -3.89", "Si -0.09 2.19 -3.89", "Si -2.02 -1.14 -3.89", "Si 3.75 2.19 -3.89", "Si -0.09 -4.47 -3.89", "Si -3.94 2.19 -3.89"]}, "run_times": ["r²SCAN relaxation in VASP (90 atoms): 584 s on 32 vCPUs (Intel Xeon).", "single points of a free atom or molecule in VASP, in several spin states (r²SCAN) (1 atoms): 32 s on 16 vCPUs (AMD EPYC).", "a leg of a r²SCAN trajectory in VASP, 2 runs (91 atoms): 904 to 7,243 s each on 32 vCPUs (AMD EPYC).", "single points in VASP (r²SCAN, r²SCAN+rVV10, PBEsol, RPBE), 3 runs (90 to 91 atoms): 110 to 265 s each on 32 vCPUs (AMD EPYC, Intel Xeon).", "single points of a free atom or molecule in VASP, in several spin states (r²SCAN, r²SCAN+rVV10, PBEsol, RPBE) (1 atoms): 54 s on 16 vCPUs (AMD EPYC).", "r²SCAN relaxation in VASP, after an impact (90 atoms): 1,555 s on 32 vCPUs (AMD EPYC).", "single point in VASP (r²SCAN), 2 runs (90 atoms): 127 to 133 s each on 32 vCPUs (AMD EPYC, Intel Xeon).", "r²SCAN single point in VASP, with Bader's charges by critic2 (90 atoms): 130 s on 32 vCPUs (AMD EPYC)."]}